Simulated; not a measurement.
{"capacitor": "A film of wurtzite Al₀.₆₇Sc₀.₃₃N (0001), 8 cation planes thick, at the polar bulk's lattice, between Mo(110) electrodes, polarised upwards, with one N vacancy in the layer of cation plane 3", "model": "It's a periodic stack at 0 K, which starts as one domain with abrupt, coherent interfaces, though the search may move their outermost anions. One slab of the electrode joins the film's top to the next image's bottom, which shorts the capacitor. The cell's area is 82.9 Å², each plane has 9 of the film's cations, and the electrodes are strained onto it. The alloy is one ordered arrangement, with the same composition in every layer, and its rarer cations in zigzag chains of neighbours across the film, so its gap can differ from a random alloy's. Unless a change is named, the film starts stoichiometric, in whole bilayers. Polarisation is counted from the flat, layered form's, so it points to the metal-polar face.", "method": "Plane-wave PAW DFT in VASP 6.6.1 at 520 eV, with 3 irreducible k-points, Gaussian smearing of 0.15 eV and no spin. For each face the learned potential PET-MAD proposed structures, from a basin-hopping search of the registry and the outermost atoms' places, at one orientation of the electrode. Where it found several low ones, they were ranked by three DFT steps each, in a film of 6 cation planes whose middle was held as in the bulk. The whole stack's atoms and its third cell vector were then relaxed in r²SCAN+rVV10, with PET-MAD proposing the steps. Every other method is a single point on that structure. In that relaxed stack PET-MAD tried 9 anions to take. After three DFT steps its best starts had 0.00 eV, 0.04 eV and 0.00 eV (from the unrelaxed site) over the one that was relaxed in r²SCAN+rVV10, as a neutral cell. The defect repeats every 83 Å² (1.2×10¹⁴ cm⁻²), with its nearest image 5.6 Å away. A defect can trade electrons with the electrodes, and a charged one is then a sheet of charge, which can cost more than a dilute one would. The N goes to N₂ at 0 K, with no zero-point energy or correction of the molecule's binding. Where atoms took each other's sites, the defect is given where it ended. The emptied site is carried with the cation planes beside it. The bands' shifts are those of the electrostatic potential at the cations. A barrier is the distance from the Fermi level to the film's band edge, extrapolated to its outermost cations along the straight line of the electrostatic potential at its middle's atoms, whose slope is the field. In a polar (001) fluorite that line is fitted with a tail from each face, which falls to 31% a plane, so its field is the one that the middle would have without the faces' distortions. r²SCAN+rVV10's edges are those of a crystal that repeats the film's middle, on a Γ-centred mesh and without spin–orbit coupling. A layer's offset is null where it lacks a fifth or more of the bulk's anions.", "known_errors": "These energies have no measured values to be checked against. Faces of nearly the same energy can have very different barriers, and the search can miss a lower one. Between HfO₂, Hf₀.₅Zr₀.₅O₂ and ZrO₂ on one electrode, beyond the usual shift between those films, 30% of the barriers differed by over 0.25 eV (14% of their mean), and the worst by 2.5 eV, which can reverse the change on switching. So such a difference may come from the face that was found, and not from the film or electrode.", "numerical_checks": "The relaxation took 4 DFT points, and left a largest force of 0.028 eV/Å. A single point with spin ended with no moment over 0.05 µB.", "the_film's_bulk": {"lattice": "stress-free", "atoms_in_its_cell": 12, "that_cell's_r²SCAN+rVV10_edges_A": [5.636, 5.657, 4.96], "angles_deg": [90.0, 90.0, 119.9], "gaps_eV": {"r²SCAN+rVV10": 3.28, "PBEsol": 2.8, "LDA": 2.75, "RPBE": 2.94, "TASK": 3.93, "HSE06": 4.2}, "the_polar_phase's_r²SCAN+rVV10_polarisation_across_the_film_uC_per_cm2": 106.3, "its_PBEsol_optical_permittivity": 5.7}, "the_electrodes": {"crystal": "bcc Mo", "face": "Mo(110)", "r²SCAN+rVV10_bulk_a_b_c_A": [3.14, 3.14, 3.14], "principal_strains_to_fit_the_film_percent": [3.6, -4.3], "atomic_planes": 5, "atoms_in_its_first_plane": {"Mo": 12}}, "energy_to_make_it_eV": {"r²SCAN+rVV10": 4.7, "PBEsol": 4.2, "LDA": 4.67, "RPBE": 3.57, "the_methods_agree_in_sign": "yes", "PBEsol_on_a_finer_k-mesh": 4.21}, "without_the_defect": {"outcome": "It stays polar, with 103% of the bulk's polarisation across its middle.", "r²SCAN+rVV10_barriers_at_the_bottom_and_top_eV": {"for_electrons": [1.06, 1.43], "for_holes": [2.29, 1.92]}, "r²SCAN+rVV10_upward_field_MV_per_cm": 2.1}, "r²SCAN+rVV10_surroundings": {"the_emptied_site": {"height_above_the_bottom_cation_plane_A": 4.55, "its_nearest_atoms_before_A": "Al 1.91; Al 1.91; Sc 2.12; Sc 2.18; Sc 2.87", "and_after_A": "Al 1.92; Al 1.93; Sc 2.09; Sc 2.45; Sc 2.94"}, "electrons_that_the_electrode's_own_atoms_gain_at_the_bottom_and_top_by_Bader": [0.28, 0.02], "cation_planes_from_the_bottom": {"height_A": [0.0, 2.45, 4.97, 7.47, 9.97, 12.47, 14.96, 17.48], "cations'_offset_above_their_layer's_anions_A": [0.5, 0.45, 0.5, 0.54, 0.54, 0.53, 0.53, 0.56], "that_offset_in_the_bulk_A": [0.5, 0.5, 0.5, 0.5, 0.5, 0.5, 0.5, 0.5], "states_at_the_Fermi_level_per_eV_and_cation": [0.048, 0.008, 0.0013, 0.00021, 0.00029, 0.0013, 0.012, 0.056], "cations'_mean_Bader_charge_e": [2.18, 2.22, 2.07, 2.22, 2.22, 2.22, 2.22, 2.03], "that_offset_without_the_defect_A": [0.54, 0.51, 0.52, 0.52, 0.52, 0.52, 0.52, 0.55], "the_defect's_shift_of_the_bands_against_the_Fermi_level_eV": [-0.08, -0.18, -0.45, -0.27, -0.22, -0.15, -0.08, -0.02]}}, "r²SCAN+rVV10_structure": {"formula": "Sc24N71Al48Mo60", "cell_A": [[5.636, 0.0, 0.0], [-2.818, 14.715, 0.0], [-2.061, -0.363, 31.457]], "only_these_atoms_are_printed": "those within 4.5 Å of the defect", "the_emptied_site_x_y_z_A": [1.99, 9.78, 4.55], "atoms_x_y_z_A": "N 0.13 12.84 1.87; N 3.00 11.65 1.87; N 2.85 7.95 1.92; Sc 1.97 9.81 2.10; N -0.14 9.76 2.16; Al -1.01 8.09 2.51; Al 1.87 13.00 2.51; Al -0.92 11.45 2.53; Al 1.78 6.57 2.57; N 1.76 12.84 4.39; N -1.10 8.02 4.40; N -1.05 11.52 4.40; N 1.71 6.71 4.44; Sc -0.07 9.76 4.85; Al -0.02 13.00 5.00; Al -0.07 6.55 5.02; Al 2.83 11.45 5.03; Al 2.79 8.10 5.04; N 0.04 12.89 6.87; N 0.01 6.65 6.89; N 2.86 11.53 6.89; N 2.84 8.02 6.90; N -0.17 9.77 7.00; Al 1.82 13.00 7.48; Al -1.00 8.11 7.49; Al 1.79 6.55 7.49; Al -0.98 11.44 7.49; Sc 1.89 9.78 7.49"}, "run_times": ["r²SCAN+rVV10 relaxation of the film's bulk crystal in VASP (12 atoms): 1,844 s on 32 vCPUs (AMD EPYC).", "r²SCAN+rVV10, PBEsol, LDA, RPBE, TASK band edges of the film's bulk crystal in VASP (12 atoms): 82 s on 32 vCPUs (Intel Xeon).", "HSE06 band edges of the film's bulk crystal in VASP (12 atoms): 927 s on 32 vCPUs (AMD EPYC).", "r²SCAN+rVV10 Berry phases and PBEsol optical permittivity of the film's bulk crystal in VASP (12 atoms): 672 s on 32 vCPUs (AMD EPYC).", "r²SCAN+rVV10 relaxation of an electrode's bulk crystal in VASP (2 atoms): 164 s on 16 vCPUs (AMD EPYC).", "r²SCAN+rVV10 relaxation and single points of a molecule in VASP (2 atoms): 178 s on 16 vCPUs (AMD EPYC).", "search for an interface's structure with the learned potential PET-MAD, 2 runs (132 atoms): 606 to 781 s each on 32 vCPUs (AMD EPYC).", "first relaxation of a capacitor with the learned potential PET-MAD, 8 runs (168 to 204 atoms): 15 to 27 s each on 8 vCPUs (AMD EPYC).", "r²SCAN+rVV10 relaxation of a capacitor in VASP, with steps from PET-MAD, 13 runs (168 to 204 atoms): 1,834 to 5,121 s each on 32 vCPUs (AMD EPYC, Intel Xeon).", "search for a defect's site with the learned potential PET-MAD (204 atoms): 80 s on 32 vCPUs (AMD EPYC).", "r²SCAN+rVV10 single point of a capacitor in VASP, with Bader charges by critic2, 2 runs (203 to 204 atoms): 1,691 to 2,911 s each on 32 vCPUs (AMD EPYC).", "PBEsol, LDA, RPBE single points of a capacitor in VASP, 2 runs (203 to 204 atoms): 2,003 to 2,709 s each on 32 vCPUs (AMD EPYC, Intel Xeon).", "PBEsol single point of a capacitor in VASP, 2 runs (203 to 204 atoms): 1,032 to 1,101 s each on 32 vCPUs (Intel Xeon).", "r²SCAN+rVV10 single point of a capacitor with spin in VASP, 2 runs (203 to 204 atoms): 2,960 to 3,861 s each on 32 vCPUs (Intel Xeon).", "TASK single point of a capacitor in VASP (204 atoms): 3,376 s on 32 vCPUs (AMD EPYC).", "r²SCAN+rVV10 band edges and Berry phase of a crystal that repeats the film's middle in VASP (12 atoms): 150 s on 32 vCPUs (AMD EPYC)."]}